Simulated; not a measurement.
{"formula": "FrBi(CO3)2", "space_group": "C2/c", "property": "orbital make-up of the electronic states", "method": {"name": "r²SCAN, with Löwdin's projections of the states", "program": "our DFT code", "known_error": "In our tests on 61 crystals, our DFT code and VASP agreed within 0.05 eV on a centre and 1 point on a share nine times in ten, but another choice of orbitals often changes a share by 10 to 60% of itself, and typically moves a centre by 0.1 eV, or by 0.3 for an early metal's d and 0.7 for a metal's p."}, "notes": ["Our DFT code projects the states on free atoms' orbitals, made orthogonal by Löwdin's method, and our own script averages over energy, so counts and shares are approximate.", "A shell's centre is the mean energy of the middle 80% of its filled states, over all its element's atoms, and its marks are the means around their 10% and 90% points. Its count includes its share of the bonds, so a formally empty shell has one too.", "What a shell has below the lowest energy that is counted, as in the 2s bands of N, O and F, is left out, so its count can be short.", "Energies are from the valence-band top, and states are counted down to −12 eV, or −17 for Bi 6s. A shell may have gaps between its marks, so its centre is a mean and needn't be a level. Weight in a distant band can pull a mark far out, and the centre too.", "The shares of the highest filled and the lowest empty state are means over any states that are degenerate with them. Those within 0.3 eV can differ, since a flatter band nearby can outweigh that state.", "The rest of the states lies in shells that aren't named, such as most elements' outer s, or in no orbital, as between the atoms. Most metals' empty p shells aren't projected on, so their neighbours' counts and shares take in part of that weight.", "These states are calculated without spin–orbit coupling, which would split Bi 6p.", "The remaining notes are on the crystal's structure and ground state.", "Nearly all the compounds of Fr from which the hull is built are copies of like elements' compounds, so a missing competing phase is likelier than usual.", "With spin–orbit coupling a gap in r²SCAN is usually too narrow, so it needn't be nearer the real one than the gap without."], "structure": {"cell": {"a": 9.476, "b": 9.767, "c": 7.53, "beta": 111.44}, "sites": [["Fr", "4e", 0, 0.1008, 0.25], ["Bi", "4e", 0, 0.5834, 0.25], ["C", "8f", 0.2106, 0.3849, 0.2466], ["O", "8f", 0.0736, 0.3953, 0.1108], ["O", "8f", 0.197, 0.2056, 0.7523], ["O", "8f", 0.2362, 0.4778, 0.3783]], "relaxed_in": "r²SCAN", "starting_structure": "a guess, made by putting other elements into another crystal's structure, with its cell estimated from like compounds, by learned potentials and a fit to DFT's volumes"}, "values": {"filled_shells": {"Bi 6s": {"electrons_per_atom": 1.9, "centre_eV": -8.26, "lower_mark_eV": -10.2, "upper_mark_eV": -1.4}, "Bi 6p": {"electrons_per_atom": 1.3, "centre_eV": -4.02, "lower_mark_eV": -7.6, "upper_mark_eV": -1.3}, "C 2p": {"electrons_per_atom": 1.4, "centre_eV": -5.72, "lower_mark_eV": -6.7, "upper_mark_eV": -4.3}, "O 2p": {"electrons_per_atom": 4.8, "centre_eV": -2.94, "lower_mark_eV": -6.9, "upper_mark_eV": -0.4}}, "shares_within_0.3_eV_of_the_valence_band_top_percent": {"O 2p": 96, "Bi 6s": 1, "the rest": 2}, "shares_within_0.3_eV_of_the_conduction_band_bottom_percent": {"Bi 6p": 62, "O 2p": 13, "C 2p": 9, "the rest": 16}, "shares_of_the_highest_filled_state_percent": {"O 2p": 93, "Bi 6s": 4, "the rest": 2}, "shares_of_the_lowest_empty_state_percent": {"Bi 6p": 61, "O 2p": 12, "C 2p": 12, "the rest": 15}}, "ground_state": {"method": "r²SCAN", "program": "our DFT code", "energy_above_hull_meV_per_atom": 0, "magnetic_order": "none"}, "notes_on_the_results": {"notes": ["The remaining notes are on the crystal's structure and ground state.", "Without spin–orbit coupling, a wide gap in r²SCAN of an oxide of Bi is typically within about 10% of the measured edge of absorption."]}, "run_times": {"this_property": ["Our DFT code, r²SCAN single point with density of states (20 atoms, 4×4×4 k-mesh, 648-point k-mesh for the density of states): 68 s on 16 vCPUs (Intel Xeon)."]}}